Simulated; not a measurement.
{"material": "R-3m SrZrN₂(10-14) on P3₁21 GeO₂(10-11)", "family": "junctions of semiconductors and insulators", "design": {"substrate": "GeO2 P3_121", "film": "SrZrN2", "fit": 1}, "method": "One abrupt interface between two stoichiometric slabs in vacuum, at 0 K, with the film strained to the substrate. Indices are on the axes of each space group's standard setting. Each crystal was relaxed beforehand in r²SCAN+rVV10 in VASP. The learned potential PET-MAD ranked its faces and endings, and with D3 chose the arrangement, and but for magnetic metals and some other magnets set the film's thinning and inner displacements and each slab's far face, which DFT holds as they are. r²SCAN+rVV10 in our DFT code (PAW, 480 eV, dipole correction) relaxed up to 6 Å on each side of the interface, and the same atoms of each slab alone, for up to three pairs of endings. The values are those of the pair with the highest work of separation less the cost of its two cuts, which is the potential's less what the bare slabs gain in DFT. That pair's bare substrate is then looked up in a table, made once beforehand, of the slabs that this library's calculations relaxed for the same cut of that face. The lowest in the same cell and on the same k-mesh is taken, unless one on another mesh, or in a smaller cell that tiles this one, is clearly lower. Any with more paired anions is passed over. The table's slab is run as it stands, in this cell and on this k-mesh, and here it's 0.22 J/m² lower than the search's own. So the work of separation, the substrate's bare levels and the dipole are that slab's. The bare film is the search's own, and may not be its lowest. The field that carries the joined cell's band edges to the interface is still fitted with the search's own slab. Band edges are those of the unstrained bulk crystals in HSE06, plus any spin–orbit shift, lined up by the atoms' potentials in each slab's middle, and followed to the interface along any field there. The spin–orbit shifts of GeO₂ and SrZrN₂ are from r²SCAN in VASP.", "check_against_measurements": {"summary": "The valence offsets were compared with published measurements on 103 pairs, whatever face was measured, and the conduction offsets on 40, many of them derived from measured gaps. They were 0.91 and 0.93 eV off (root mean square). Half of the valence offsets were within 0.38 eV, but 19 missed by over 1 eV, and the worst by 3.9 eV. Sorted afterwards, those with a face that is said to be made neutral by a partly filled plane, or with a warning of a field, did no better than predicting no change, and those with a gap of over 6 eV were about 1.2 eV off. The work and the dipole are unchecked. About a fifth of the library was added after this comparison: most of its magnets, ordered alloys and semimetals, every crystal of over 24 atoms, and those with Pr, Nd or a noble gas.", "properties": {"valence offset": {"bar": "missed, with a mean error in a change of 0.92 eV, against a bar of 0.35 and 1.76 for predicting no change", "least_change_taken_as_resolved": "0.95 eV"}, "conduction offset": {"bar": "missed, with a mean error in a change of 0.70 eV, against a bar of 0.35 and 1.42 for predicting no change", "least_change_taken_as_resolved": "0.95 eV"}}}, "known_limit": "Our DFT code often warns that a k-mesh, which is shifted off Γ, lacks the crystal's symmetry. For 107 bulk crystals with that warning, the HSE06 gaps were within 0.1 eV of VASP's. Its effect on the slabs is untested.", "warnings": ["Nothing tests how far the two crystals would react in time, or whether this interface could be grown. Other faces, endings or oxygen contents can give very different values."], "caution": "Some of these results are doubtful; see the notes after them.", "substrate": {"formula": "GeO2", "space_group": "P3_121", "lattice_lengths_A": [4.927, 4.927, 5.651], "face": "(10-11)", "cells_in_the_ending": 1, "outer_planes_before_relaxing": "O, GeO at 0.9 Å, GeO₂ at 1.3 Å, GeO at 1.8 Å", "on_the_relaxed_bare_face": "each element's outermost atom lies at a depth of 0.0 Å for O and 1.1 Å for Ge", "hse06_gap_eV": 5.43, "r2scan_rvv10_gap_without_spin_orbit_coupling_eV": 4.14, "spin_orbit_coupling_included": true, "bare_ionisation_energy_eV": 9.52, "bare_electron_affinity_eV": 4.09}, "film": {"formula": "SrZrN2", "space_group": "R-3m", "lattice_lengths_A": [3.37, 3.37, 17.731], "face": "(10-14)", "cells_in_the_ending": 1, "outer_planes_before_relaxing": "SrZrN, N at 0.3 Å, SrZrN at 2.5 Å, N at 2.8 Å", "on_the_relaxed_bare_face": "each element's outermost atom lies at a depth of 0.0 Å for Sr, 0.3 Å for N and 0.5 Å for Zr", "note": "The lattice lengths are the unstrained crystal's, and the bare levels the strained film's.", "hse06_gap_eV": 1.15, "r2scan_rvv10_gap_without_spin_orbit_coupling_eV": 0.6, "spin_orbit_coupling_included": true, "bare_ionisation_energy_eV": 3.21, "bare_electron_affinity_eV": 2.06}, "fit": "3 cells of SrZrN₂(10-14) on 2 of GeO₂(10-11), with [3-2-1-1] along [2-1-1-3], in 69.8 Å² and 228 atoms; the film is strained by +2.0% and −4.4% in the plane and +1.0% along its normal", "values": {"valence_offset_eV": 3.06, "conduction_offset_eV": -1.22, "work_of_separation_J_per_m2": 1.23, "shortest_distance_across_A": 1.8, "interface_dipole_eV": -3.26, "alignment": "straddling (type I), with the lower conduction edge in SrZrN₂ and the higher valence edge in SrZrN₂"}, "standard_errors": {"valence_offset_eV": 0.12, "conduction_offset_eV": 0.12, "interface_dipole_eV": 0.12}, "definitions": {"valence_offset_eV": "The film's valence edge less the substrate's.", "conduction_offset_eV": "The film's conduction edge less the substrate's.", "work_of_separation_J_per_m2": "The energy to part the interface into two relaxed slabs, with the film still strained.", "shortest_distance_across_A": "The shortest distance between an atom of the substrate and one of the film.", "interface_dipole_eV": "How far joining raises the film's levels against the substrate's, from where a common vacuum level puts them.", "standard_errors": "Rough allowances for tied endings, a field in a slab, charge in r²SCAN's bands or a semimetal's gap on the k-mesh. They aren't statistical, and leave out the method's own error."}, "search": ["the learned potential PET-MAD, with D3's dispersion, relaxed 32 placings, and has a work of separation of 1.83 J/m² for this one, against its own bare slabs", "GeO₂ ends, before relaxing and in one cell of its face, in O, GeO at 0.9 Å, GeO₂ at 1.3 Å, GeO at 1.8 Å", "SrZrN₂ ends, before relaxing and in one cell of its face, in SrZrN, N at 0.3 Å, SrZrN at 2.5 Å, N at 2.8 Å"], "other_endings": [], "bonding": "shortest distance across 1.80 Å (N–Ge, the film's atom first); contacts within 1.17 times their covalent radii and 0.7 Å of both atoms' shortest: N–Ge 1.4 per nm² at 1.80 Å, Zr–O 2.9 per nm² at 2.15–2.75 Å, Sr–O 11.5 per nm² at 2.35–3.03 Å, Zr–Ge 1.4 per nm² at 3.01 Å", "structure": {"cell_A": [[2.464, 7.081, 0.0], [-9.855, 0.0, 0.0], [0.0, 0.0, 57.6]], "symbols": "O O Ge O Ge O Ge O O O O Ge O Ge O Ge O O O O Ge O Ge O Ge O O O O Ge O Ge O Ge O O O O Ge O Ge O Ge O O O O Ge O Ge O Ge O O O O Ge O Ge O Ge O O O O Ge O Ge O Ge O O O O Ge O Ge O Ge O O O O Ge O Ge O Ge O O O O Ge O Ge O Ge O O O O Ge O Ge O Ge O O N Sr Zr N N Sr Zr N N Sr Zr N N Sr Zr N N Sr Zr N N Sr Zr N N Sr Zr N N Sr Zr N N Sr Zr N N Sr Zr N N Sr Zr N N Sr Zr N N Sr Zr N N Sr Zr N N Sr Zr N N Sr Zr N N Sr Zr N N Sr Zr N N Sr Zr N N Sr Zr N N Sr Zr N N Sr Zr N N Sr Zr N N Sr Zr N N Sr Zr N N Sr Zr N N Sr Zr N N Sr Zr N N Sr Zr N N Sr Zr N", "substrate_atoms": 108, "positions_from_the_learned_potential_A": [[-3.4, 1.93, 6.72], [-5.37, 4.03, 7.43], [1.49, 7.06, 8.82], [-2.61, 5.78, 8.01], [-4.32, 2.66, 7.87], [-5.11, 6.81, 8.56], [-5.93, 5.26, 8.46], [-0.54, 1.62, 8.87], [-3.53, 3.35, 9.35], [-5.96, 4.8, 10.17], [-3.12, 6.72, 10.77], [-3.77, 2.75, 10.95], [-2.92, 1.22, 11.24], [-2.12, 5.28, 11.41], [-5.35, 2.46, 11.63], [-1.31, 1.0, 11.83], [-3.2, 4.05, 11.98], [-6.1, 5.78, 12.76], [-1.17, 0.46, 13.48], [-3.2, 2.19, 14.26], [-6.29, 5.3, 14.44], [-5.49, 3.77, 14.73], [-2.2, 0.87, 14.82], [-3.02, 5.05, 14.92], [-3.83, 3.52, 15.21], [-5.66, 6.62, 15.38], [-1.17, 1.27, 16.17], [-3.63, 3.04, 16.88], [-5.66, 4.77, 17.67], [-1.36, 0.79, 17.84], [-3.02, 6.34, 18.13], [-4.66, 3.44, 18.23], [-3.02, 0.54, 18.32], [-6.29, 6.09, 18.61], [-0.74, 2.12, 18.79], [-3.63, 3.85, 19.58], [-6.1, 5.61, 20.29], [-0.62, 0.2, 21.05], [-3.81, 3.32, 21.23], [-2.99, 1.79, 21.47], [-2.23, 5.98, 21.64], [-5.44, 3.05, 21.79], [-1.31, 1.58, 21.84], [-3.15, 4.61, 22.19], [-5.9, 6.04, 23.0], [-1.03, 1.15, 23.5], [-1.82, 3.7, 24.84], [-5.79, 5.66, 24.69], [-4.44, 4.66, 25.29], [-1.64, 1.94, 24.91], [-2.22, 6.26, 25.91], [-2.79, 4.58, 26.04], [-3.31, 1.31, 25.15], [-0.9, 1.43, 26.34], [-8.33, 1.93, 6.72], [-0.45, 4.03, 7.43], [-3.44, 7.06, 8.82], [-7.54, 5.78, 8.01], [0.6, 2.66, 7.87], [-0.18, 6.81, 8.56], [-1.0, 5.26, 8.46], [-5.46, 1.62, 8.87], [-8.45, 3.35, 9.35], [-1.03, 4.8, 10.17], [1.8, 6.72, 10.77], [-8.7, 2.75, 10.95], [-7.85, 1.22, 11.24], [-7.05, 5.28, 11.41], [-0.42, 2.46, 11.63], [-6.24, 1.0, 11.83], [-8.13, 4.05, 11.98], [-1.17, 5.78, 12.76], [-6.1, 0.46, 13.48], [-8.13, 2.19, 14.26], [-1.36, 5.3, 14.44], [-0.56, 3.77, 14.73], [-7.13, 0.87, 14.82], [-7.95, 5.05, 14.92], [1.1, 3.52, 15.21], [-0.74, 6.62, 15.38], [-6.1, 1.27, 16.17], [-8.56, 3.04, 16.88], [-0.74, 4.77, 17.67], [-6.29, 0.79, 17.84], [1.91, 6.34, 18.13], [0.26, 3.44, 18.23], [-7.95, 0.54, 18.32], [-1.36, 6.09, 18.61], [-5.66, 2.12, 18.79], [1.3, 3.85, 19.58], [-1.17, 5.61, 20.29], [-5.77, 0.21, 21.18], [1.11, 3.37, 21.24], [-7.98, 1.84, 21.59], [-7.07, 5.94, 21.68], [-0.58, 3.14, 21.58], [-6.33, 1.57, 22.11], [-8.14, 4.67, 22.21], [-1.36, 6.56, 23.02], [-6.32, 1.28, 23.84], [-8.63, 2.92, 24.5], [-1.0, 6.69, 24.7], [0.49, 5.82, 24.91], [-7.52, 1.68, 25.06], [-7.02, 4.87, 25.67], [1.01, 4.27, 25.72], [-8.29, 0.14, 25.49], [-6.87, 2.16, 26.58], [0.97, 5.18, 50.62], [-3.72, 3.0, 50.88], [-1.18, 5.31, 50.39], [-1.14, 3.11, 50.36], [-1.26, 5.27, 48.32], [1.35, 5.43, 48.13], [-1.22, 3.04, 48.16], [-3.42, 3.21, 47.96], [-1.17, 3.04, 45.88], [-1.01, 5.55, 45.69], [-3.47, 3.19, 45.69], [1.62, 5.69, 45.51], [-3.52, 3.15, 43.42], [-0.89, 3.3, 43.23], [1.57, 5.66, 43.23], [-0.73, 5.8, 43.04], [1.53, 5.62, 40.96], [-3.24, 3.41, 40.77], [-0.78, 5.77, 40.77], [-0.62, 3.55, 40.58], [-0.82, 5.73, 38.5], [1.8, 5.88, 38.31], [-0.66, 3.52, 38.31], [-2.96, 3.66, 38.12], [-0.71, 3.48, 36.04], [-0.55, 5.99, 35.85], [-3.01, 3.63, 35.85], [2.08, 6.13, 35.66], [-3.06, 3.59, 33.58], [-0.43, 3.73, 33.39], [2.03, 6.1, 33.39], [-0.27, 6.24, 33.2], [1.98, 6.08, 31.25], [-2.85, 3.8, 30.59], [-0.27, 6.25, 30.84], [-0.12, 4.01, 30.75], [-0.36, 6.19, 28.73], [-2.69, 1.55, 27.92], [-2.71, 6.49, 28.56], [-2.76, 4.16, 27.79], [-6.42, 2.82, 50.62], [-1.25, 0.64, 50.88], [-8.58, 2.95, 50.39], [-8.54, 0.75, 50.36], [-8.65, 2.91, 48.32], [-6.04, 3.07, 48.13], [-8.61, 0.67, 48.16], [-0.96, 0.84, 47.96], [-8.56, 0.68, 45.88], [-8.4, 3.19, 45.69], [-1.01, 0.83, 45.69], [-5.77, 3.33, 45.51], [-1.05, 0.79, 43.42], [-8.28, 0.94, 43.23], [-5.82, 3.3, 43.23], [-8.12, 3.44, 43.04], [-5.86, 3.26, 40.96], [-0.78, 1.05, 40.77], [-8.17, 3.41, 40.77], [-8.01, 1.19, 40.58], [-8.21, 3.37, 38.5], [-5.59, 3.52, 38.31], [-8.06, 1.16, 38.31], [-0.5, 1.3, 38.12], [-8.1, 1.12, 36.04], [-7.94, 3.62, 35.85], [-0.55, 1.27, 35.85], [-5.31, 3.77, 35.66], [-0.59, 1.23, 33.58], [-7.82, 1.37, 33.39], [-5.36, 3.74, 33.39], [-7.66, 3.88, 33.2], [-5.38, 3.73, 31.23], [-0.31, 1.47, 30.9], [-7.61, 3.89, 30.95], [-7.44, 1.67, 30.84], [-7.67, 3.98, 28.82], [-7.47, 6.62, 27.49], [0.16, 3.97, 28.6], [0.24, 1.87, 28.62], [-3.95, 0.46, 50.62], [-6.18, 5.36, 50.88], [-6.11, 0.59, 50.39], [-3.61, 5.47, 50.36], [-6.18, 0.55, 48.32], [-3.57, 0.71, 48.13], [-3.68, 5.4, 48.16], [-5.88, 5.57, 47.96], [-3.63, 5.4, 45.88], [-5.93, 0.83, 45.69], [-5.94, 5.55, 45.69], [-3.31, 0.97, 45.51], [-5.98, 5.51, 43.42], [-3.35, 5.66, 43.23], [-3.36, 0.94, 43.23], [-5.66, 1.08, 43.04], [-3.4, 0.9, 40.96], [-5.7, 5.77, 40.77], [-5.71, 1.05, 40.77], [-3.08, 5.91, 40.58], [-5.75, 1.01, 38.5], [-3.13, 1.16, 38.31], [-3.13, 5.88, 38.31], [-5.43, 6.02, 38.12], [-3.17, 5.84, 36.04], [-5.48, 1.26, 35.85], [-5.48, 5.99, 35.85], [-2.85, 1.41, 35.66], [-5.52, 5.95, 33.58], [-2.9, 6.1, 33.39], [-2.9, 1.38, 33.39], [-5.2, 1.52, 33.2], [-2.91, 1.37, 31.19], [-5.31, 6.18, 30.78], [-5.23, 1.55, 30.93], [-2.63, 6.32, 30.7], [-5.16, 1.49, 28.79], [-5.43, 3.91, 27.57], [-7.51, 1.62, 28.55], [-4.83, 6.57, 28.42]], "relaxed_positions_A": [[-3.4, 1.93, 6.72], [-5.37, 4.03, 7.43], [1.49, 7.06, 8.82], [-2.61, 5.78, 8.01], [-4.32, 2.66, 7.87], [-5.11, 6.81, 8.56], [-5.93, 5.26, 8.46], [-0.54, 1.62, 8.87], [-3.53, 3.35, 9.35], [-5.96, 4.8, 10.17], [-3.12, 6.72, 10.77], [-3.77, 2.75, 10.95], [-2.92, 1.22, 11.24], [-2.12, 5.28, 11.41], [-5.35, 2.46, 11.63], [-1.31, 1.0, 11.83], [-3.2, 4.05, 11.98], [-6.1, 5.78, 12.76], [-1.17, 0.46, 13.48], [-3.2, 2.19, 14.26], [-6.29, 5.3, 14.44], [-5.49, 3.77, 14.73], [-2.2, 0.87, 14.82], [-3.02, 5.05, 14.92], [-3.83, 3.52, 15.21], [-5.66, 6.62, 15.38], [-1.17, 1.27, 16.17], [-3.63, 3.04, 16.88], [-5.66, 4.77, 17.67], [-1.36, 0.79, 17.84], [-3.02, 6.34, 18.13], [-4.66, 3.44, 18.23], [-3.02, 0.54, 18.32], [-6.29, 6.09, 18.61], [-0.74, 2.12, 18.79], [-3.63, 3.85, 19.58], [-6.1, 5.61, 20.29], [-0.62, 0.2, 21.05], [-3.82, 3.31, 21.23], [-2.98, 1.78, 21.44], [-2.25, 5.98, 21.63], [-5.46, 3.04, 21.75], [-1.3, 1.58, 21.86], [-3.16, 4.6, 22.19], [-5.87, 6.04, 22.99], [-0.98, 1.17, 23.51], [-1.79, 3.7, 24.84], [-5.78, 5.67, 24.7], [-4.42, 4.68, 25.27], [-1.63, 1.94, 24.92], [-2.21, 6.27, 25.87], [-2.77, 4.59, 26.02], [-3.32, 1.33, 25.05], [-0.97, 1.35, 26.36], [-8.33, 1.93, 6.72], [-0.45, 4.03, 7.43], [-3.44, 7.06, 8.82], [-7.54, 5.78, 8.01], [0.6, 2.66, 7.87], [-0.18, 6.81, 8.56], [-1.0, 5.26, 8.46], [-5.46, 1.62, 8.87], [-8.45, 3.35, 9.35], [-1.03, 4.8, 10.17], [1.8, 6.72, 10.77], [-8.7, 2.75, 10.95], [-7.85, 1.22, 11.24], [-7.05, 5.28, 11.41], [-0.42, 2.46, 11.63], [-6.24, 1.0, 11.83], [-8.13, 4.05, 11.98], [-1.17, 5.78, 12.76], [-6.1, 0.46, 13.48], [-8.13, 2.19, 14.26], [-1.36, 5.3, 14.44], [-0.56, 3.77, 14.73], [-7.13, 0.87, 14.82], [-7.95, 5.05, 14.92], [1.1, 3.52, 15.21], [-0.74, 6.62, 15.38], [-6.1, 1.27, 16.17], [-8.56, 3.04, 16.88], [-0.74, 4.77, 17.67], [-6.29, 0.79, 17.84], [1.91, 6.34, 18.13], [0.26, 3.44, 18.23], [-7.95, 0.54, 18.32], [-1.36, 6.09, 18.61], [-5.66, 2.12, 18.79], [1.3, 3.85, 19.58], [-1.17, 5.61, 20.29], [-5.79, 0.2, 21.14], [1.1, 3.38, 21.25], [-7.98, 1.84, 21.55], [-7.05, 5.95, 21.7], [-0.59, 3.14, 21.55], [-6.34, 1.56, 22.09], [-8.13, 4.68, 22.2], [-1.35, 6.59, 22.97], [-6.32, 1.26, 23.82], [-8.64, 2.93, 24.48], [-0.99, 6.7, 24.66], [0.5, 5.82, 24.81], [-7.52, 1.69, 25.05], [-7.02, 4.88, 25.66], [1.0, 4.3, 25.69], [-8.31, 0.16, 25.46], [-6.83, 2.17, 26.55], [0.98, 5.19, 50.61], [-3.71, 3.0, 50.87], [-1.18, 5.32, 50.38], [-1.14, 3.12, 50.35], [-1.25, 5.28, 48.31], [1.36, 5.44, 48.12], [-1.21, 3.04, 48.15], [-3.41, 3.21, 47.95], [-1.16, 3.05, 45.87], [-1.0, 5.55, 45.68], [-3.46, 3.19, 45.68], [1.63, 5.7, 45.49], [-3.51, 3.16, 43.41], [-0.88, 3.3, 43.22], [1.58, 5.66, 43.22], [-0.72, 5.81, 43.03], [1.53, 5.63, 40.95], [-3.23, 3.41, 40.76], [-0.77, 5.77, 40.76], [-0.61, 3.56, 40.57], [-0.81, 5.73, 38.49], [1.81, 5.88, 38.3], [-0.66, 3.52, 38.3], [-2.96, 3.67, 38.11], [-0.7, 3.48, 36.03], [-0.54, 5.99, 35.84], [-3.01, 3.63, 35.84], [2.08, 6.14, 35.65], [-3.05, 3.59, 33.57], [-0.43, 3.74, 33.38], [2.04, 6.1, 33.38], [-0.26, 6.25, 33.19], [1.97, 6.08, 31.22], [-2.84, 3.81, 30.65], [-0.26, 6.25, 30.87], [-0.12, 4.01, 30.72], [-0.36, 6.19, 28.72], [-2.68, 1.57, 28.0], [-2.69, 6.47, 28.57], [-2.74, 4.18, 27.78], [-6.41, 2.83, 50.61], [-1.24, 0.64, 50.87], [-8.57, 2.96, 50.38], [-8.53, 0.76, 50.35], [-8.64, 2.92, 48.31], [-6.03, 3.08, 48.12], [-8.6, 0.68, 48.15], [-0.95, 0.85, 47.95], [-8.55, 0.69, 45.87], [-8.39, 3.19, 45.68], [-1.0, 0.83, 45.68], [-5.76, 3.34, 45.49], [-1.04, 0.79, 43.41], [-8.27, 0.94, 43.22], [-5.81, 3.3, 43.22], [-8.11, 3.45, 43.03], [-5.86, 3.26, 40.95], [-0.77, 1.05, 40.76], [-8.16, 3.41, 40.76], [-8.0, 1.2, 40.57], [-8.21, 3.37, 38.49], [-5.58, 3.52, 38.3], [-8.05, 1.16, 38.3], [-0.49, 1.31, 38.11], [-8.09, 1.12, 36.03], [-7.93, 3.63, 35.84], [-0.54, 1.27, 35.84], [-5.31, 3.78, 35.65], [-0.59, 1.23, 33.57], [-7.82, 1.38, 33.38], [-5.36, 3.74, 33.38], [-7.66, 3.89, 33.19], [-5.38, 3.72, 31.19], [-0.3, 1.47, 30.88], [-7.6, 3.9, 30.95], [-7.45, 1.67, 30.78], [-7.67, 4.01, 28.8], [-7.45, 6.6, 27.51], [0.16, 4.02, 28.57], [0.25, 1.9, 28.55], [-3.95, 0.47, 50.61], [-6.17, 5.36, 50.87], [-6.1, 0.6, 50.38], [-3.6, 5.48, 50.35], [-6.18, 0.56, 48.31], [-3.57, 0.72, 48.12], [-3.68, 5.4, 48.15], [-5.88, 5.57, 47.95], [-3.62, 5.41, 45.87], [-5.93, 0.83, 45.68], [-5.93, 5.55, 45.68], [-3.3, 0.98, 45.49], [-5.97, 5.52, 43.41], [-3.35, 5.66, 43.22], [-3.35, 0.94, 43.22], [-5.65, 1.09, 43.03], [-3.39, 0.9, 40.95], [-5.7, 5.77, 40.76], [-5.7, 1.05, 40.76], [-3.07, 5.92, 40.57], [-5.74, 1.01, 38.49], [-3.12, 1.16, 38.3], [-3.12, 5.88, 38.3], [-5.42, 6.03, 38.11], [-3.16, 5.84, 36.03], [-5.47, 1.27, 35.84], [-5.47, 5.99, 35.84], [-2.84, 1.42, 35.65], [-5.51, 5.95, 33.57], [-2.89, 6.1, 33.38], [-2.89, 1.38, 33.38], [-5.19, 1.52, 33.19], [-2.91, 1.36, 31.14], [-5.31, 6.18, 30.78], [-5.22, 1.55, 30.93], [-2.62, 6.33, 30.69], [-5.17, 1.48, 28.77], [-5.42, 3.91, 27.58], [-7.47, 1.6, 28.53], [-4.83, 6.59, 28.4]], "largest_force_eV_per_A": 0.054}, "notes_on_the_results": {"warnings": ["The slab of GeO₂ carries a field, by which its levels are put 0.82 eV higher at the interface than in its middle. The values are less sure for that.", "Alone, the slab of GeO₂ has states deep in its gap, as a face that isn't fully reconstructed does. Its bare levels, the dipole and the work may therefore be far from a real surface's, and so may the line-up where the crystals hardly bond.", "The joined cell has next to no gap in r²SCAN, so the offsets depend on how the states there are filled.", "The joined cell has rearranged, moving an atom of O in GeO₂ by 1.8 Å, and another search could end elsewhere.", "Alone, the slab of GeO₂ has rearranged, moving an atom of O by 2.0 Å. Its bare levels are that slab's, and the work is measured against it.", "The method joins the film to the table's slab again only where under 0.5 J/m² of work is left, so this joined cell is the search's own, and may not be the lowest. A lower one would have a higher work, and could have another line-up and dipole.", "The comparison with measurements had each search's own bare slabs and joined cell, so it doesn't test a work that is found this way."]}, "run_times": ["structure search with the learned potential PET-MAD and D3 (228 atoms): 846 s on 16 vCPUs (AMD EPYC).", "r²SCAN+rVV10 potentials and edges of a bulk crystal in our DFT code, 2 runs (4 to 9 atoms): 4 to 5 s each on 16 vCPUs (AMD EPYC).", "HSE06 band edges of a bulk crystal in our DFT code, 2 runs (4 to 9 atoms): 9 to 13 s each on 16 vCPUs (AMD EPYC).", "r²SCAN+rVV10 relaxation of a slab in our DFT code, 3 runs (108 to 228 atoms): 105 to 878 s each on 16 vCPUs (Intel Xeon).", "r²SCAN+rVV10 single point of a slab in our DFT code, 3 runs (108 to 228 atoms): 56 to 438 s each on 16 vCPUs (Intel Xeon).", "r²SCAN+rVV10 single point of the table's slab in our DFT code (108 atoms): 113 s on 16 vCPUs (Intel Xeon).", "HSE06 band edges of GeO₂, at listed points and over the zone, in our DFT code (9 atoms): 12 s on 16 vCPUs (Intel Xeon).", "HSE06 band edges of SrZrN₂, at listed points and over the zone, in our DFT code (4 atoms): 11 s on 16 vCPUs (AMD EPYC)."]}